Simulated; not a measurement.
{"series": "Defects on a site of O in wurtzite BeO, at the charge +1", "what_changes": "the guest", "about": "These values are gathered from the members' own records, and the series may have further members that aren't given here. A pair of members is compared in the methods that have both. The methods disagree on it if two put it in opposite orders, each by more than any stated margin, and it's otherwise too close to tell if one is within that margin. Signs are counted likewise. A percentage is null where the mean size is within the margin. Agreement between methods doesn't show that they're right.", "quantities": [{"quantity": "the relaxation volume with the Fermi level tied to the conduction band's edge, in Å³", "methods_and_checks": ["Plane-wave PAW DFT, from supercells' stresses, with each method on its own lattice. Against measurements, and as a share of their mean size, HSE06 missed the volumes of 12 dopants in Si, Ge, GaAs and diamond by 20% on average, the pressure shifts of 16 levels in Si, Ge, GaAs and InP by 19%, and the traceless dipoles of 6 defects in Si and diamond by 26%, with every clear sign right. Most of those levels' shifts are largely the band's own. No other host was checked, and so no oxide or nitride."], "members": [{"member": "F on a site of O", "HSE06": 10.1, "DD-r²SCAN": 10.0, "r²SCAN": 10.0}, {"member": "a vacancy of O", "HSE06": 9.7, "DD-r²SCAN": 9.8, "r²SCAN": 9.6}], "agreement": {"margin": 0.7, "all methods": {"on_each_member's_sign": {"agree": 2, "disagree": 0}, "on_each_pair's_order": {"agree": 0, "disagree": 0, "too_close_to_tell": 1}}, "DD-r²SCAN against HSE06": {"on_each_member's_sign": {"agree": 2, "disagree": 0}, "on_each_pair's_order": {"agree": 0, "disagree": 0, "too_close_to_tell": 1}, "mean_difference": 0.0, "mean_absolute_difference_as_percent_of_the_mean_size": 1.0, "mean_absolute_difference_in_changes_between_members_as_percent_of_their_mean_size": null}, "r²SCAN against HSE06": {"on_each_member's_sign": {"agree": 2, "disagree": 0}, "on_each_pair's_order": {"agree": 0, "disagree": 0, "too_close_to_tell": 1}, "mean_difference": -0.1, "mean_absolute_difference_as_percent_of_the_mean_size": 1.0, "mean_absolute_difference_in_changes_between_members_as_percent_of_their_mean_size": null}}}]}